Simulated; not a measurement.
{"formula": "Y5As2O10Cl", "space_group": "C2/m", "property": "band gap", "method": {"name": "HSE06, without phonons or spin–orbit coupling, but for the values that name the coupling", "program": "dft", "known_error": "In our tests on crystals other than halides to which it gave 4 to 6 eV, HSE06 missed 14 measured band gaps by 0.4 eV on average, nearly always too narrow, and 28 edges of absorption by as much, either way."}, "notes": ["Coordinates of k are in the reciprocal axes of the conventional cell."], "values": {"band_gap_eV": 4.33, "gap_type": "indirect", "valence_top_at": "Γ", "conduction_bottom_at": "zone-boundary point k = (1, 0, −0.5)", "least_direct_gap_eV": 4.48, "least_direct_gap_at": "Γ", "band_gap_with_spin_orbit_eV": 4.33}, "structure": {"cell": {"a": 11.945, "b": 5.522, "c": 8.693, "beta": 115.13}, "sites": [["Y", "2a", 0, 0, 0], ["Y", "4i", 0.257, 0, 0.8793], ["Y", "4i", 0.4987, 0, 0.2907], ["As", "4i", 0.2143, 0, 0.3947], ["O", "4i", 0.3657, 0, 0.4094], ["O", "8j", 0.1198, 0.2524, 0.9115], ["O", "8j", 0.1415, 0.2379, 0.2424], ["Cl", "2c", 0, 0, 0.5]], "relaxed_in": "r²SCAN", "starting_structure": "a guess, made by putting other elements into another crystal's structure, and relaxing or resizing it with learned potentials"}, "ground_state": {"method": "r²SCAN", "program": "dft", "energy_above_hull_meV_per_atom": 0, "band_gap_eV": 3.62, "magnetic_order": "none"}, "notes_on_the_results": {"notes": ["Spin–orbit coupling doesn't change the gap in r²SCAN on this structure, and so is taken not to change HSE06's."]}, "run_times": {"this_property": ["HSE06 single point with band energies (18 atoms, 30 k-points, bands at 6 k-points): 18 s on 16 vCPUs (AMD EPYC).", "r²SCAN+SOC single point with band energies (18 atoms, 45 k-points, with a search for the band edges over many further k-points): 15 s on 16 vCPUs (AMD EPYC).", "Together these used 8.8 vCPU-minutes.", "Of these, the runs added for a study of the band edges with spin–orbit coupling (methods run: r²SCAN+SOC) used 4.0 vCPU-minutes.", "A calculation may also rest on runs that weren't added for it."]}}